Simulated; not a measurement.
{"material": "Li2AuIn", "structure_type": "space group F-43m", "space_group": "F-43m (216)", "method": "Plane-wave PAW DFT, on a perfect, fully ordered crystal. r²SCAN, PBEsol and RPBE each relaxed it at 0 K within its space group, and searched its primitive cell for a lower electronic or magnetic state. Each keeps its own lattice. The main method is r²SCAN, whose lattice and moments any further method takes, with no such search. Spin–orbit coupling is left out unless it's named. The values are thermal means at 295 K over the interpolated bands' Fermi surface, of both spins. ρλ is the resistivity times the mean free path if every state has the same path, and at equal specularity and reflection a lower one usually means that walls and grain boundaries cost less. Its mean is that of the mean conductivity. The ballistic conductance is per area of the named plane. Sheets are counted in the double-zone scheme where the space group sticks bands together. A separate HSE06 run did search for a lower state, and the doubts give its result. These values have no lab check of their own.", "conventional_cell_by_method": {"r²SCAN": {"a_A": 6.4785}, "PBEsol": {"a_A": 6.4356}, "RPBE": {"a_A": 6.6224}}, "primitive_cell_in_r²SCAN": {"vectors_A": [[0.0, 3.2393, 3.2393], [3.2393, 0.0, 3.2393], [3.2393, 3.2393, 0.0]], "fractional_sites": [["Li", 0.0, 0.0, 0.0], ["Li", 0.25, 0.25, 0.25], ["Au", 0.5, 0.5, 0.5], ["In", 0.75, 0.75, 0.75]]}, "doubts": ["Some of these results are doubtful; see the notes after them."], "by_method": {"r²SCAN": {"rho_lambda_1e-16_ohm_m2": 9.86, "ballistic_conductance_1e15_S_m2": {"(001)": 0.77, "(110)": 0.749, "(111)": 0.765, "mean over all planes": 0.76}, "area_of_both_spins_per_A2": 31.0, "mean_speed_1e5_m_s": 11.5, "states_per_eV_and_atom": 0.293}, "PBEsol": {"rho_lambda_1e-16_ohm_m2": 9.69, "ballistic_conductance_1e15_S_m2": {"(001)": 0.784, "(110)": 0.763, "(111)": 0.779, "mean over all planes": 0.774}, "area_of_both_spins_per_A2": 31.6, "mean_speed_1e5_m_s": 11.1, "states_per_eV_and_atom": 0.304}, "RPBE": {"rho_lambda_1e-16_ohm_m2": 10.4, "ballistic_conductance_1e15_S_m2": {"(001)": 0.73, "(110)": 0.711, "(111)": 0.728, "mean over all planes": 0.722}, "area_of_both_spins_per_A2": 29.4, "mean_speed_1e5_m_s": 10.6, "states_per_eV_and_atom": 0.324}, "r²SCAN with spin–orbit coupling": {"rho_lambda_1e-16_ohm_m2": 10.0, "ballistic_conductance_1e15_S_m2": {"(001)": 0.75, "(110)": 0.737, "(111)": 0.755, "mean over all planes": 0.747}, "area_of_both_spins_per_A2": 30.4, "mean_speed_1e5_m_s": 11.2, "states_per_eV_and_atom": 0.295}, "LAK": {"rho_lambda_1e-16_ohm_m2": 9.8, "ballistic_conductance_1e15_S_m2": {"(001)": 0.775, "(110)": 0.754, "(111)": 0.77, "mean over all planes": 0.766}, "area_of_both_spins_per_A2": 31.2, "mean_speed_1e5_m_s": 11.9, "states_per_eV_and_atom": 0.286}, "TASK": {"rho_lambda_1e-16_ohm_m2": 9.95, "ballistic_conductance_1e15_S_m2": {"(001)": 0.763, "(110)": 0.743, "(111)": 0.758, "mean over all planes": 0.754}, "area_of_both_spins_per_A2": 30.7, "mean_speed_1e5_m_s": 12.2, "states_per_eV_and_atom": 0.275}, "HSE06": {"rho_lambda_1e-16_ohm_m2": 9.76, "ballistic_conductance_1e15_S_m2": {"(001)": 0.778, "(110)": 0.756, "(111)": 0.774, "mean over all planes": 0.768}, "area_of_both_spins_per_A2": 31.3, "mean_speed_1e5_m_s": 12.7, "states_per_eV_and_atom": 0.269}}, "mean_rho_lambda": {"range_across_methods_as_percent_of_their_mean": 7.1, "over_copper's_in_the_same_functional": {"r²SCAN": 1.5, "PBEsol": 1.49, "RPBE": 1.5, "r²SCAN with spin–orbit coupling": 1.53, "LAK": 1.49, "TASK": 1.51, "HSE06": 1.48}}, "sheets_in_r²SCAN_at_0_K_with_at_least_1_percent_of_the_area": [{"copies": 1, "form": "open", "percent_of_the_area": 44.0, "mean_speed_1e5_m_s": 9.44}, {"copies": 1, "form": "open", "percent_of_the_area": 44.0, "mean_speed_1e5_m_s": 12.4}, {"copies": 1, "form": "closed, around holes", "percent_of_the_area": 12.0, "mean_speed_1e5_m_s": 15.7}], "percent_of_the_projected_states_within_0.1_eV_of_the_Fermi_level_in_r²SCAN": {"Li s": 6, "Li p": 5, "Au s": 4, "Au p": 6, "Au d": 8, "In s": 5, "In p": 65}, "notes_on_the_results": {"doubts": ["In RPBE the program warned that its phonons hadn't converged with their meshes.", "In HSE06 the program warned of a possible lower state, with a gap or unpaired spins, though true metals can get that warning too. A search of the primitive cell found none."]}, "run_times": ["r²SCAN relaxation of the crystal, with a search for lower electronic states, in the DFT code (4 atoms): 36 s on 32 vCPUs (AMD EPYC 9755).", "PBEsol relaxation of the crystal, with a search for lower electronic states, in the DFT code (4 atoms): 26 s on 32 vCPUs (AMD EPYC 9755).", "RPBE relaxation of the crystal, with a search for lower electronic states, in the DFT code (4 atoms): 30 s on 32 vCPUs (AMD EPYC 9755).", "r²SCAN Fermi surface, in the DFT code (4 atoms): 8 s on 16 vCPUs (AMD EPYC).", "PBEsol Fermi surface, in the DFT code (4 atoms): 15 s on 16 vCPUs (Intel Xeon).", "RPBE Fermi surface, in the DFT code (4 atoms): 8 s on 16 vCPUs (Intel Xeon 6975P-C).", "r²SCAN with spin–orbit coupling Fermi surface, in the DFT code (4 atoms): 37 s on 16 vCPUs (Intel Xeon).", "LAK Fermi surface, in the DFT code (4 atoms): 19 s on 16 vCPUs (Intel Xeon).", "TASK Fermi surface, in the DFT code (4 atoms): 10 s on 16 vCPUs (Intel Xeon).", "HSE06 Fermi surface, in the DFT code (4 atoms): 29 s on 16 vCPUs (AMD EPYC 9755).", "HSE06 Fermi surface after a search for lower electronic states, in the DFT code (4 atoms): 106 s on 16 vCPUs (AMD EPYC 9755)."]}